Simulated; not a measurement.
{"material": "P6₃/mmc Ti(0001) on R-3m CaGa₂As₂(10-14)", "family": "metals on semiconductors and insulators", "design": {"substrate": "CaGa2As2", "film": "Ti", "fit": 1}, "method": "One abrupt interface between two stoichiometric slabs in vacuum, at 0 K, with the film strained to the substrate. Indices are on the axes of each space group's standard setting. Each crystal was relaxed beforehand in r²SCAN+rVV10 in VASP. The learned potential PET-MAD ranked its faces and endings, and with D3 chose the arrangement, and but for magnetic metals and some other magnets set the film's thinning and inner displacements and each slab's far face, which DFT holds as they are. r²SCAN+rVV10 in our DFT code (PAW, 480 eV, dipole correction) relaxed up to 6 Å on each side of the interface, and the same atoms of each slab alone, for up to three pairs of endings. The values are those of the pair with the highest work of separation less the cost of its two cuts, which is the potential's less what the bare slabs gain in DFT. Band edges are those of the unstrained bulk crystals in HSE06, plus any spin–orbit shift from r²SCAN in VASP, lined up by the atoms' potentials in each slab's middle, and followed to the interface along any field there.", "check_against_measurements": {"summary": "The barriers were compared with published measurements on 249 pairs, whatever face was measured and with a pair's two barriers related by its measured gap, and were 0.45 eV off for electrons and 0.53 for holes (root mean square), with the largest misses on wide gaps. Their differences between two substrates under one metal beat predicting none, though for electrons only narrowly without the gaps of over 5 eV, but those between two metals on one substrate didn't: they were 0.44 eV off against 0.38, though 70% of those measured at 0.2 eV or more had the right sign. The works were compared with those of 62 pairs, mostly from liquid drops on ceramics or glass and then raised by 28% (the median by which the solid metals' calculated surface energies exceed their liquids' measured surface tensions), and were 0.76 J/m² too high on average, most of all on nitrides, SiC and diamond, and their differences were worse than predicting none (1.04 against 0.54 J/m²). The dipole is unchecked. Where two metals' barriers were calculated to differ by 0.65 eV or more, the measured difference was typically a third of that, so a ranking of metals is the calculation's, and may not hold in real contacts. The 25 electron barriers that were calculated at 0.6 eV or less, with 1.5 eV or more for holes, were 0.5 eV too low on average. About a fifth of the library was added after this comparison: most of its magnets, ordered alloys and semimetals, every crystal of over 24 atoms, and those with Pr, Nd or a noble gas. Eleven electron barriers with those metals, seven of them Cr's, were then 0.77 eV off, or 0.43 without Cr on BN, which was 2.2 eV too low. Three more were stopped unfinished.", "properties": {"electron barrier": {"bar": "missed, with an error in a change of substrate of 0.63 eV, against a bar of 0.40 and 1.31 for predicting no change", "least_change_taken_as_resolved": "0.65 eV"}, "hole barrier": {"bar": "missed, with an error in a change of substrate of 0.80 eV, against a bar of 0.40 and 1.71 for predicting no change", "least_change_taken_as_resolved": "0.8 eV"}}, "failed": {"a barrier's change between two metals on one substrate": "an error of 0.44 eV, against a bar of 0.40 and 0.38 for predicting no change", "work of separation": "an error in a change of 1.04 J/m², against a bar of 0.45 and 0.54 for predicting no change"}}, "known_limit": "Against measurements of liquid metals on crystals with a gap, this method's works of separation did worse than predicting no change. They are those of ideal, clean faces, and can be many times the measured ones, above all on diamond, SiC and nitrides. Our DFT code often warns that a k-mesh, which is shifted off Γ, lacks the crystal's symmetry. For 107 bulk crystals with that warning, the HSE06 gaps were within 0.1 eV of VASP's. Its effect on the slabs is untested.", "warnings": ["Nothing tests how far the two crystals would react in time, or whether this interface could be grown. Other faces, endings or oxygen contents can give very different values."], "caution": "Some of these results are doubtful; see the notes after them.", "substrate": {"formula": "CaGa2As2", "space_group": "R-3m", "lattice_lengths_A": [3.976, 3.976, 24.89], "face": "(10-14)", "cells_in_the_ending": 1, "outer_planes_before_relaxing": "Ga, CaAs₂ at 0.6 Å, Ga at 1.2 Å", "on_the_relaxed_bare_face": "each element's outermost atom lies at a depth of 0.0 Å for As, 0.1 Å for Ga and 0.2 Å for Ca", "hse06_gap_eV": 0.4, "r2scan_rvv10_gap_without_spin_orbit_coupling_eV": 0.18, "spin_orbit_coupling_included": true, "bare_ionisation_energy_eV": 3.23, "bare_electron_affinity_eV": 2.82}, "film": {"formula": "Ti", "space_group": "P6_3/mmc", "lattice_lengths_A": [2.93, 2.93, 4.638], "face": "(0001)", "cells_in_the_ending": 1, "outer_planes_before_relaxing": "Ti, Ti at 2.3 Å", "note": "The lattice lengths are the unstrained crystal's, and the bare levels the strained film's.", "bare_work_function_eV": 4.64}, "fit": "10 cells of Ti(0001) on 2 of CaGa₂As₂(10-14), with [5-4-10] along [1-210], in 75.4 Å² and 130 atoms; the film is strained by +4.3% and −2.7% in the plane and −1.0% along its normal", "values": {"electron_barrier_eV": 0.54, "hole_barrier_eV": -0.14, "work_of_separation_J_per_m2": 2.22, "shortest_distance_across_A": 2.52, "interface_dipole_eV": 1.28}, "standard_errors": {"electron_barrier_eV": 0.2, "hole_barrier_eV": 0.2, "interface_dipole_eV": 0.2}, "definitions": {"electron_barrier_eV": "The substrate's conduction edge less the Fermi level.", "hole_barrier_eV": "The Fermi level less the substrate's valence edge.", "work_of_separation_J_per_m2": "The energy to part the interface into two relaxed slabs, with the film still strained.", "shortest_distance_across_A": "The shortest distance between an atom of the substrate and one of the film.", "interface_dipole_eV": "How far joining raises the film's levels against the substrate's, from where a common vacuum level puts them.", "standard_errors": "Rough allowances for tied endings, a field in a slab, charge in r²SCAN's bands or a semimetal's gap on the k-mesh. They aren't statistical, and leave out the method's own error."}, "search": ["the learned potential PET-MAD, with D3's dispersion, relaxed 32 placings, and has a work of separation of 2.44 J/m² for this one", "CaGa₂As₂ ends, before relaxing and in one cell of its face, in Ga, CaAs₂ at 0.6 Å, Ga at 1.2 Å", "Ti ends, before relaxing and in one cell of its face, in Ti, Ti at 2.3 Å"], "other_endings": [], "bonding": "shortest distance across 2.52 Å (Ti–Ga, the film's atom first); contacts within 1.17 times their covalent radii and 0.7 Å of both atoms' shortest: Ti–Ga 13.3 per nm² at 2.52–3.29 Å, Ti–As 15.9 per nm² at 2.59–3.00 Å, Ti–Ca 5.3 per nm² at 3.05–3.37 Å", "structure": {"cell_A": [[-7.952, 0.0, 0.0], [-3.976, -9.482, 0.0], [0.0, 0.0, 46.08]], "symbols": "Ga As Ca As Ga Ga As Ca As Ga Ga As Ca As Ga Ga As Ca As Ga Ga As Ca As Ga Ga As Ca As Ga Ga As Ca As Ga Ga As Ca As Ga Ga As Ca As Ga Ga As Ca As Ga Ga As Ca As Ga Ga As Ca As Ga Ga As Ca As Ga Ga As Ca As Ga Ga As Ca As Ga Ga As Ca As Ga Ti Ti Ti Ti Ti Ti Ti Ti Ti Ti Ti Ti Ti Ti Ti Ti Ti Ti Ti Ti Ti Ti Ti Ti Ti Ti Ti Ti Ti Ti Ti Ti Ti Ti Ti Ti Ti Ti Ti Ti Ti Ti Ti Ti Ti Ti Ti Ti Ti Ti", "substrate_atoms": 80, "positions_from_the_learned_potential_A": [[-5.96, -5.89, 6.71], [-7.95, -4.43, 6.7], [-5.97, -2.2, 6.86], [-7.95, -0.08, 6.82], [-5.97, -8.24, 7.38], [-3.97, -4.21, 9.27], [-5.96, -2.77, 9.77], [-7.95, -0.52, 9.81], [-5.96, -7.79, 9.92], [-7.95, -6.35, 10.43], [-5.96, -2.54, 12.26], [-7.95, -1.09, 12.77], [-5.96, -8.34, 12.85], [-3.98, -6.1, 12.92], [-5.96, -4.66, 13.43], [-3.98, -0.87, 15.27], [-5.96, -8.9, 15.78], [-7.95, -6.67, 15.86], [-5.96, -4.44, 15.94], [-7.95, -2.99, 16.45], [-5.96, -8.68, 18.29], [-7.95, -7.24, 18.8], [-5.96, -5.0, 18.87], [-3.98, -2.77, 18.95], [-5.96, -1.32, 19.46], [-3.98, -7.02, 21.3], [-5.96, -5.57, 21.81], [-7.95, -3.33, 21.89], [-5.96, -1.1, 21.96], [-7.95, -9.14, 22.47], [-5.95, -5.33, 24.39], [-7.95, -3.87, 24.79], [-5.97, -1.72, 24.87], [-3.97, -8.89, 24.9], [-5.99, -7.51, 25.6], [-3.87, -3.65, 27.54], [-6.01, -2.22, 28.04], [-4.15, -0.16, 27.57], [-6.15, -7.83, 28.24], [-7.29, -5.62, 28.6], [-9.94, -5.89, 6.71], [-3.98, -4.43, 6.7], [-1.99, -2.2, 6.86], [-3.98, -0.08, 6.82], [-9.94, -8.24, 7.38], [-7.95, -4.21, 9.27], [-1.99, -2.77, 9.77], [-3.98, -0.52, 9.81], [-9.94, -7.79, 9.92], [-3.98, -6.35, 10.43], [-1.99, -2.54, 12.26], [-3.98, -1.09, 12.77], [-9.94, -8.34, 12.85], [-7.95, -6.1, 12.92], [-1.99, -4.66, 13.43], [-7.95, -0.87, 15.27], [-9.94, -8.9, 15.78], [-3.98, -6.67, 15.86], [-1.99, -4.44, 15.94], [-3.98, -2.99, 16.45], [-9.94, -8.68, 18.29], [-3.98, -7.24, 18.8], [-9.94, -5.0, 18.87], [-7.95, -2.77, 18.95], [-1.99, -1.32, 19.46], [-7.95, -7.02, 21.3], [-9.94, -5.57, 21.81], [-3.98, -3.33, 21.89], [-1.99, -1.1, 21.96], [-3.98, -9.14, 22.47], [-9.95, -5.33, 24.34], [-3.95, -3.88, 24.94], [-1.99, -1.68, 24.9], [-7.98, -8.9, 24.91], [-9.95, -7.44, 25.6], [-7.94, -3.7, 27.29], [-1.84, -2.08, 27.99], [-7.88, -0.02, 27.57], [-10.06, -7.35, 28.22], [-4.31, -5.97, 28.31], [-8.48, -7.77, 39.38], [-9.63, -9.07, 37.23], [-8.42, -7.77, 34.89], [-9.59, -9.05, 32.58], [-8.3, -7.69, 30.17], [-2.91, -5.87, 39.38], [-4.06, -7.17, 37.23], [-2.85, -5.88, 34.89], [-3.97, -7.18, 32.65], [-2.69, -5.82, 30.39], [-5.69, -6.82, 39.38], [-6.84, -8.12, 37.23], [-5.64, -6.82, 34.89], [-6.83, -8.12, 32.55], [-5.58, -6.69, 30.51], [-2.51, -3.03, 39.38], [-3.66, -4.33, 37.23], [-2.46, -3.03, 34.89], [-3.71, -4.31, 32.51], [-2.64, -2.98, 30.27], [-5.3, -3.97, 39.38], [-6.45, -5.28, 37.23], [-5.24, -3.98, 34.89], [-6.28, -5.31, 32.79], [-5.25, -3.96, 30.01], [-8.08, -4.92, 39.38], [-9.23, -6.22, 37.23], [-8.02, -4.93, 34.89], [-9.22, -6.28, 32.67], [-7.9, -4.78, 30.89], [-4.9, -1.13, 39.38], [-6.05, -2.43, 37.23], [-4.84, -1.13, 34.89], [-6.18, -2.53, 32.45], [-5.0, -1.12, 30.39], [-7.68, -2.08, 39.38], [-8.83, -3.38, 37.23], [-7.62, -2.08, 34.89], [-8.98, -3.23, 32.63], [-7.78, -2.11, 30.12], [-11.26, -8.72, 39.38], [-0.48, -0.53, 37.23], [-11.2, -8.72, 34.89], [-0.45, -0.52, 32.51], [-11.13, -8.6, 30.38], [-2.11, -0.18, 39.38], [-3.27, -1.48, 37.23], [-2.06, -0.19, 34.89], [-3.29, -1.46, 32.56], [-2.12, -0.19, 30.21]], "relaxed_positions_A": [[-5.96, -5.89, 6.71], [-7.95, -4.43, 6.7], [-5.97, -2.2, 6.86], [-7.95, -0.08, 6.82], [-5.97, -8.24, 7.38], [-3.97, -4.21, 9.27], [-5.96, -2.77, 9.77], [-7.95, -0.52, 9.81], [-5.96, -7.79, 9.92], [-7.95, -6.35, 10.43], [-5.96, -2.54, 12.26], [-7.95, -1.09, 12.77], [-5.96, -8.34, 12.85], [-3.98, -6.1, 12.92], [-5.96, -4.66, 13.43], [-3.98, -0.87, 15.27], [-5.96, -8.9, 15.78], [-7.95, -6.67, 15.86], [-5.96, -4.44, 15.94], [-7.95, -2.99, 16.45], [-5.96, -8.68, 18.29], [-7.95, -7.24, 18.8], [-5.96, -5.0, 18.87], [-3.98, -2.77, 18.95], [-5.96, -1.32, 19.46], [-3.98, -7.02, 21.3], [-5.96, -5.57, 21.81], [-7.95, -3.33, 21.89], [-5.96, -1.1, 21.96], [-7.95, -9.14, 22.47], [-5.95, -5.35, 24.4], [-7.95, -3.88, 24.8], [-5.96, -1.72, 24.87], [-3.97, -8.87, 24.88], [-5.97, -7.49, 25.66], [-3.91, -3.64, 27.52], [-6.0, -2.2, 28.07], [-4.17, -0.13, 27.57], [-6.13, -7.89, 28.32], [-7.28, -5.64, 28.62], [-9.94, -5.89, 6.71], [-3.98, -4.43, 6.7], [-1.99, -2.2, 6.86], [-3.98, -0.08, 6.82], [-9.94, -8.24, 7.38], [-7.95, -4.21, 9.27], [-1.99, -2.77, 9.77], [-3.98, -0.52, 9.81], [-9.94, -7.79, 9.92], [-3.98, -6.35, 10.43], [-1.99, -2.54, 12.26], [-3.98, -1.09, 12.77], [-9.94, -8.34, 12.85], [-7.95, -6.1, 12.92], [-1.99, -4.66, 13.43], [-7.95, -0.87, 15.27], [-9.94, -8.9, 15.78], [-3.98, -6.67, 15.86], [-1.99, -4.44, 15.94], [-3.98, -2.99, 16.45], [-9.94, -8.68, 18.29], [-3.98, -7.24, 18.8], [-9.94, -5.0, 18.87], [-7.95, -2.77, 18.95], [-1.99, -1.32, 19.46], [-7.95, -7.02, 21.3], [-9.94, -5.57, 21.81], [-3.98, -3.33, 21.89], [-1.99, -1.1, 21.96], [-3.98, -9.14, 22.47], [-9.94, -5.34, 24.35], [-3.96, -3.89, 24.92], [-1.99, -1.68, 24.91], [-7.97, -8.88, 24.9], [-9.95, -7.44, 25.62], [-7.97, -3.71, 27.35], [-1.86, -2.05, 28.01], [-7.87, -0.03, 27.54], [-10.09, -7.34, 28.22], [-4.32, -5.92, 28.35], [-8.48, -7.72, 39.41], [-9.63, -9.02, 37.26], [-8.42, -7.73, 34.92], [-9.61, -9.04, 32.61], [-8.32, -7.68, 30.22], [-2.91, -5.82, 39.41], [-4.06, -7.13, 37.26], [-2.85, -5.83, 34.92], [-3.97, -7.21, 32.68], [-2.71, -5.8, 30.47], [-5.7, -6.77, 39.41], [-6.85, -8.07, 37.26], [-5.64, -6.78, 34.92], [-6.85, -8.11, 32.57], [-5.55, -6.69, 30.56], [-2.51, -2.98, 39.41], [-3.67, -4.28, 37.26], [-2.46, -2.98, 34.92], [-3.71, -4.29, 32.56], [-2.7, -2.99, 30.26], [-5.3, -3.93, 39.41], [-6.45, -5.23, 37.26], [-5.24, -3.93, 34.92], [-6.28, -5.33, 32.81], [-5.31, -3.91, 30.02], [-8.08, -4.88, 39.41], [-9.23, -6.18, 37.26], [-8.02, -4.88, 34.92], [-9.23, -6.28, 32.71], [-7.91, -4.81, 30.9], [-4.9, -1.08, 39.41], [-6.05, -2.38, 37.26], [-4.84, -1.09, 34.92], [-6.2, -2.52, 32.51], [-5.02, -1.07, 30.45], [-7.68, -2.03, 39.41], [-8.83, -3.33, 37.26], [-7.63, -2.04, 34.92], [-9.02, -3.22, 32.6], [-7.77, -2.09, 30.2], [-11.26, -8.67, 39.41], [-0.48, -0.49, 37.26], [-11.2, -8.67, 34.92], [-0.44, -0.51, 32.51], [-11.16, -8.59, 30.36], [-2.12, -0.13, 39.41], [-3.27, -1.44, 37.26], [-2.06, -0.14, 34.92], [-3.3, -1.48, 32.58], [-2.14, -0.23, 30.27]], "largest_force_eV_per_A": 0.06}, "notes_on_the_results": {"warnings": ["The Fermi level has reached r²SCAN's own valence band, whose carriers hold it back, so the barriers are less sure. The edges are read just behind the relaxed atoms.", "A negative barrier's size isn't reliable, since the edges were corrected after the charge had settled, and the k-mesh misses the band's extremum. It means that there is little or no barrier, and that the other is about the gap."]}, "run_times": ["structure search with the learned potential PET-MAD and D3 (130 atoms): 225 s on 16 vCPUs (AMD EPYC).", "r²SCAN+rVV10 potentials and edges of a bulk crystal in our DFT code (5 atoms): 6 s on 16 vCPUs (AMD EPYC).", "HSE06 band edges of a bulk crystal in our DFT code (5 atoms): 18 s on 16 vCPUs (AMD EPYC).", "r²SCAN+rVV10 relaxation of a slab in our DFT code, 3 runs (50 to 130 atoms): 47 to 414 s each on 16 vCPUs (AMD EPYC).", "r²SCAN+rVV10 single point of a slab in our DFT code, 3 runs (50 to 130 atoms): 119 to 415 s each on 16 vCPUs (AMD EPYC, Intel Xeon)."]}